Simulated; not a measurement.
{"material": "amorphous Al₆₃Si₃₇ oxynitride with 20% N", "family": "silicate, aluminate and oxynitride glasses", "design": {"Al": 63, "Mg": 0, "Sr": 0, "La": 0, "Y": 0, "Sc": 0, "Ta": 0, "Ti": 0, "nitrogen": 20}, "nominal_atomic_percent": {"Al": 24.88, "Si": 14.61, "O": 48.4, "N": 12.1}, "method": "One small cell of this glass, which a learned potential quenched from the melt. r²SCAN in the DFT code relaxed the atoms without spin, in a cell whose volume the potential had set, and HSE06 was run on the result. A gap lies between a cell's highest filled and lowest empty levels at Γ, so tail and defect states count. The formation energy is from the elements' crystals and O₂ and N₂ molecules, with no correction. The quench is many orders of magnitude faster than any real melt's, and the glass has no hydrogen or pores, so a deposited film may be denser or lighter. This composition may crystallise, unmix or lose nitrogen when it is really melted.", "check_against_measurements": "None of these values has been checked against measurements.", "atoms_in_the_cell": {"Al": 20, "N": 10, "O": 39, "Si": 12}, "shows_crystalline_order": false, "formation_energy_ev_per_atom": -2.581, "r2scan_gap_ev": 3.445, "hse06_gap_ev": 4.347, "relaxation": {"converged": true, "steps": 5, "energy_change_ev": -0.077, "largest_force_left_ev_per_angstrom": 0.064}, "structure_from_the_learned_potential": {"cubic_cell_side_angstrom": 9.913, "positions_angstrom": {"Al": [[9.332, 6.245, 5.259], [6.375, 6.677, 9.105], [4.627, 7.405, 2.627], [1.029, 9.58, 8.779], [4.358, 2.247, 0.116], [6.861, 3.98, 0.166], [1.207, 4.023, 9.817], [8.1, 3.143, 5.236], [5.405, 2.747, 2.852], [2.586, 0.115, 1.888], [7.552, 1.607, 7.451], [4.8, 2.969, 6.474], [5.71, 0.785, 5.242], [2.117, 7.382, 4.815], [8.929, 6.069, 0.561], [0.753, 2.256, 7.096], [7.143, 8.369, 6.726], [7.52, 8.064, 4.128], [2.588, 3.014, 1.998], [9.196, 4.68, 7.995]], "N": [[0.415, 5.608, 9.22], [3.381, 6.665, 3.776], [6.515, 2.338, 6.102], [8.622, 8.768, 2.789], [7.045, 9.814, 7.827], [3.01, 3.711, 0.218], [4.089, 4.51, 5.582], [5.49, 5.696, 2.937], [7.159, 0.061, 0.655], [2.862, 5.468, 7.956]], "O": [[1.502, 8.978, 2.739], [2.596, 8.877, 5.577], [7.591, 7.321, 0.477], [0.817, 3.781, 1.657], [4.144, 1.077, 6.26], [5.398, 1.258, 3.646], [5.337, 5.293, 9.607], [1.431, 1.704, 2.668], [4.856, 0.771, 9.306], [3.915, 8.706, 1.557], [1.878, 3.336, 6.377], [5.723, 2.992, 1.094], [6.256, 8.183, 2.671], [6.421, 9.066, 5.209], [9.023, 2.029, 6.506], [3.794, 3.723, 3.103], [8.815, 1.991, 1.596], [3.593, 1.577, 1.596], [8.842, 4.745, 6.226], [9.584, 0.564, 9.353], [5.34, 8.216, 9.521], [2.271, 9.698, 0.112], [7.809, 5.109, 9.033], [8.473, 7.755, 5.727], [0.471, 7.22, 4.133], [0.275, 3.196, 8.534], [9.362, 3.063, 3.971], [7.605, 2.375, 9.187], [6.846, 3.643, 3.733], [4.607, 3.293, 8.225], [6.529, 6.966, 7.455], [7.975, 6.126, 3.943], [7.808, 4.863, 1.555], [0.981, 7.946, 8.17], [0.156, 6.914, 1.557], [2.851, 7.121, 9.827], [1.478, 5.942, 5.83], [1.656, 0.721, 7.392], [3.522, 8.944, 8.031]], "Si": [[3.039, 9.829, 6.772], [3.607, 8.594, 9.733], [0.048, 2.585, 2.579], [6.117, 9.705, 9.219], [2.567, 4.807, 6.371], [8.362, 1.204, 0.265], [4.183, 5.177, 3.957], [7.05, 5.125, 3.03], [1.73, 6.619, 8.737], [7.45, 8.606, 1.598], [0.226, 8.025, 2.702], [3.937, 4.625, 8.999]]}}, "structure_relaxed_by_dft": {"cubic_cell_side_angstrom": 9.913, "positions_angstrom": {"Al": [[9.32, 6.249, 5.245], [6.365, 6.684, 9.109], [4.616, 7.404, 2.634], [1.034, 9.582, 8.768], [4.356, 2.236, 0.135], [6.873, 3.974, 0.175], [1.219, 4.043, 9.822], [8.101, 3.142, 5.229], [5.404, 2.728, 2.852], [2.565, 0.123, 1.897], [7.55, 1.601, 7.44], [4.801, 2.984, 6.453], [5.716, 0.773, 5.252], [2.107, 7.398, 4.798], [8.931, 6.075, 0.568], [0.756, 2.262, 7.102], [7.142, 8.358, 6.736], [7.524, 8.087, 4.135], [2.598, 3.015, 2.012], [9.222, 4.687, 7.995]], "N": [[0.425, 5.628, 9.225], [3.364, 6.667, 3.771], [6.521, 2.343, 6.093], [8.626, 8.778, 2.792], [7.02, 9.82, 7.81], [3.019, 3.696, 0.221], [4.079, 4.512, 5.568], [5.479, 5.693, 2.903], [7.151, 0.054, 0.65], [2.857, 5.471, 7.96]], "O": [[1.515, 8.962, 2.754], [2.593, 8.888, 5.577], [7.577, 7.314, 0.49], [0.838, 3.773, 1.668], [4.156, 1.071, 6.269], [5.393, 1.252, 3.664], [5.344, 5.285, 9.603], [1.441, 1.69, 2.66], [4.841, 0.767, 9.309], [3.902, 8.723, 1.555], [1.859, 3.359, 6.381], [5.738, 2.971, 1.09], [6.247, 8.185, 2.695], [6.409, 9.049, 5.226], [9.029, 2.018, 6.502], [3.806, 3.722, 3.106], [8.841, 1.97, 1.581], [3.608, 1.576, 1.62], [8.848, 4.751, 6.227], [9.57, 0.538, 9.336], [5.338, 8.223, 9.515], [2.26, 9.708, 0.118], [7.83, 5.09, 9.042], [8.471, 7.756, 5.724], [0.461, 7.201, 4.123], [0.284, 3.203, 8.547], [9.367, 3.038, 3.962], [7.61, 2.36, 9.18], [6.837, 3.645, 3.732], [4.61, 3.292, 8.217], [6.543, 6.951, 7.462], [7.962, 6.131, 3.932], [7.81, 4.855, 1.559], [0.982, 7.954, 8.151], [0.156, 6.926, 1.547], [2.848, 7.142, 9.829], [1.49, 5.963, 5.838], [1.67, 0.733, 7.4], [3.514, 8.938, 8.034]], "Si": [[3.046, 9.833, 6.773], [3.606, 8.616, 9.743], [0.06, 2.567, 2.572], [6.11, 9.705, 9.208], [2.565, 4.82, 6.367], [8.36, 1.188, 0.258], [4.178, 5.189, 3.945], [7.033, 5.128, 3.03], [1.74, 6.639, 8.733], [7.429, 8.609, 1.618], [0.225, 8.022, 2.708], [3.934, 4.621, 8.993]]}}, "run_times": ["a learned potential's quench at 7 K/ps in LAMMPS, 4 melts to a run, 4 runs (400 atoms): 3,521 to 3,557 s each on 4 vCPUs (Intel Xeon).", "a learned potential's quench of 6 small cells in LAMMPS (81 atoms): 192 s on 4 vCPUs (AMD EPYC).", "r²SCAN relaxation, 6 runs (76 to 81 atoms): 13 to 38 s each on 16 vCPUs (AMD EPYC).", "r²SCAN single point, 6 runs (76 to 81 atoms): 5 to 15 s each on 16 vCPUs (AMD EPYC, Intel Xeon).", "HSE06 single point, 6 runs (76 to 81 atoms): 10 to 26 s each on 16 vCPUs (AMD EPYC, Intel Xeon)."]}